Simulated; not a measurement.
{"series": "Ordered monolayers: R–PO(OH)₂ → RPO₃H* + ½ H₂; bare RuAl(110); 3.19 molecules per nm²", "what_changes": "the tail", "about": "These values are gathered from the members' own records, and the series may have further members that aren't given here. A pair of members is compared in the methods that have both. The methods disagree on it if two put it in opposite orders, each by more than any stated margin, and it's otherwise too close to tell if one is within that margin. Signs are counted likewise. A percentage is null where the mean size is within the margin. Agreement between methods doesn't show that they're right.", "quantities": [{"quantity": "the energy of the equation, per molecule, in eV", "methods_and_checks": ["Plane-wave PAW DFT in VASP 6.6.1, at 0 K with no vibrations. rev-vdW-DF2 relaxed the structures, and r²SCAN+rVV10, optB88-vdW and BEEF-vdW are single points on those. These calculations missed our marks against measured monolayers, as their changes of work function are off by 69 to 87%, mostly too negative, and their energies are unchecked. A second, harder search of 55 random layers found a packing over 0.1 eV lower for 3 of them, by up to 0.3 eV (16%). It moved their changes of work function, which depend strongly on the packing, by about 0.14 eV (12%) on average, and by up to 1.6 eV."], "members": [{"member": "R = ethyl", "rev-vdW-DF2": -2.09, "r²SCAN+rVV10": -2.18, "optB88-vdW": -2.27, "BEEF-vdW": -1.67}, {"member": "R = butyl", "rev-vdW-DF2": -2.26, "r²SCAN+rVV10": -2.36, "optB88-vdW": -2.52, "BEEF-vdW": -1.81}, {"member": "R = 1H,1H,2H,2H-perfluorohexyl", "rev-vdW-DF2": -2.33, "r²SCAN+rVV10": -2.53, "optB88-vdW": -2.72, "BEEF-vdW": -2.04}, {"member": "R = pentafluorophenyl", "rev-vdW-DF2": -2.3, "r²SCAN+rVV10": -2.48, "optB88-vdW": -2.59, "BEEF-vdW": -1.89}, {"member": "R = phenyl", "note": "A ring has leant over, and binds the metal through its own carbons, so its values are unlike an upright layer's, which in BEEF-vdW is often the lower.", "rev-vdW-DF2": -2.48, "r²SCAN+rVV10": -2.66, "optB88-vdW": -2.5, "BEEF-vdW": -1.5}, {"member": "R = benzyl", "note": "A ring has leant over, and binds the metal through its own carbons, so its values are unlike an upright layer's, which in BEEF-vdW is often the lower. A proton has passed between the cell's heads, which hold 0 and 2 acidic H, so the equation gives only their average form.", "rev-vdW-DF2": -2.53, "r²SCAN+rVV10": -2.71, "optB88-vdW": -2.61, "BEEF-vdW": -1.49}, {"member": "R = octyl", "rev-vdW-DF2": -2.56, "r²SCAN+rVV10": -2.65, "optB88-vdW": -2.95, "BEEF-vdW": -2.06}, {"member": "R = 1H,1H,2H,2H-perfluorodecyl", "rev-vdW-DF2": -2.55, "r²SCAN+rVV10": -2.76, "optB88-vdW": -3.14, "BEEF-vdW": -2.39}, {"member": "R = 11-aminoundecyl", "rev-vdW-DF2": -2.92, "r²SCAN+rVV10": -3.03, "optB88-vdW": -3.45, "BEEF-vdW": -2.32}, {"member": "R = 11-hydroxyundecyl", "rev-vdW-DF2": -2.89, "r²SCAN+rVV10": -3.01, "optB88-vdW": -3.41, "BEEF-vdW": -2.29}, {"member": "R = undec-10-enyl", "rev-vdW-DF2": -2.79, "r²SCAN+rVV10": -2.89, "optB88-vdW": -3.27, "BEEF-vdW": -2.23}, {"member": "R = undecyl", "rev-vdW-DF2": -2.78, "r²SCAN+rVV10": -2.89, "optB88-vdW": -3.27, "BEEF-vdW": -2.17}, {"member": "R = 12,12,12-trifluorododecyl", "rev-vdW-DF2": -2.94, "r²SCAN+rVV10": -3.05, "optB88-vdW": -3.51, "BEEF-vdW": -2.42}, {"member": "R = biphenyl-4-yl", "rev-vdW-DF2": -2.57, "r²SCAN+rVV10": -2.71, "optB88-vdW": -2.94, "BEEF-vdW": -2.05}, {"member": "R = dodecyl", "rev-vdW-DF2": -2.91, "r²SCAN+rVV10": -3.0, "optB88-vdW": -3.44, "BEEF-vdW": -2.36}, {"member": "R = octadecyl", "rev-vdW-DF2": -3.42, "r²SCAN+rVV10": -3.53, "optB88-vdW": -4.16, "BEEF-vdW": -2.66}], "agreement": {"margin": 0.1, "all methods": {"on_each_member's_sign": {"agree": 16, "disagree": 0}, "on_each_pair's_order": {"agree": 82, "disagree": 10, "too_close_to_tell": 28}}, "r²SCAN+rVV10 against rev-vdW-DF2": {"on_each_member's_sign": {"agree": 16, "disagree": 0}, "on_each_pair's_order": {"agree": 99, "disagree": 0, "too_close_to_tell": 21}, "mean_difference": -0.133, "mean_absolute_difference_as_percent_of_the_mean_size": 5.0, "mean_absolute_difference_in_changes_between_members_as_percent_of_their_mean_size": 12.4}, "optB88-vdW against rev-vdW-DF2": {"on_each_member's_sign": {"agree": 16, "disagree": 0}, "on_each_pair's_order": {"agree": 93, "disagree": 2, "too_close_to_tell": 25}, "mean_difference": -0.402, "mean_absolute_difference_as_percent_of_the_mean_size": 15.2, "mean_absolute_difference_in_changes_between_members_as_percent_of_their_mean_size": 59.0}, "BEEF-vdW against rev-vdW-DF2": {"on_each_member's_sign": {"agree": 16, "disagree": 0}, "on_each_pair's_order": {"agree": 82, "disagree": 10, "too_close_to_tell": 28}, "mean_difference": 0.561, "mean_absolute_difference_as_percent_of_the_mean_size": 21.2, "mean_absolute_difference_in_changes_between_members_as_percent_of_their_mean_size": 64.4}}}, {"quantity": "the change of work function, in eV", "methods_and_checks": ["Plane-wave PAW DFT in VASP 6.6.1, at 0 K with no vibrations. rev-vdW-DF2 relaxed the structures, and r²SCAN+rVV10, optB88-vdW and BEEF-vdW are single points on those. These calculations missed our marks against measured monolayers, as their changes of work function are off by 69 to 87%, mostly too negative, and their energies are unchecked. A second, harder search of 55 random layers found a packing over 0.1 eV lower for 3 of them, by up to 0.3 eV (16%). It moved their changes of work function, which depend strongly on the packing, by about 0.14 eV (12%) on average, and by up to 1.6 eV."], "members": [{"member": "R = ethyl", "rev-vdW-DF2": -1.5, "r²SCAN+rVV10": -1.52, "optB88-vdW": -1.47, "BEEF-vdW": -1.38}, {"member": "R = butyl", "rev-vdW-DF2": -1.37, "r²SCAN+rVV10": -1.39, "optB88-vdW": -1.34, "BEEF-vdW": -1.25}, {"member": "R = 1H,1H,2H,2H-perfluorohexyl", "rev-vdW-DF2": -0.21, "r²SCAN+rVV10": -0.21, "optB88-vdW": -0.17, "BEEF-vdW": -0.08}, {"member": "R = pentafluorophenyl", "rev-vdW-DF2": -0.33, "r²SCAN+rVV10": -0.39, "optB88-vdW": -0.29, "BEEF-vdW": -0.19}, {"member": "R = phenyl", "note": "A ring has leant over, and binds the metal through its own carbons, so its values are unlike an upright layer's, which in BEEF-vdW is often the lower.", "rev-vdW-DF2": -0.25, "r²SCAN+rVV10": -0.28, "optB88-vdW": -0.21, "BEEF-vdW": -0.12}, {"member": "R = benzyl", "note": "A ring has leant over, and binds the metal through its own carbons, so its values are unlike an upright layer's, which in BEEF-vdW is often the lower. A proton has passed between the cell's heads, which hold 0 and 2 acidic H, so the equation gives only their average form.", "rev-vdW-DF2": -0.3, "r²SCAN+rVV10": -0.29, "optB88-vdW": -0.25, "BEEF-vdW": -0.16}, {"member": "R = octyl", "rev-vdW-DF2": -1.39, "r²SCAN+rVV10": -1.41, "optB88-vdW": -1.36, "BEEF-vdW": -1.28}, {"member": "R = 1H,1H,2H,2H-perfluorodecyl", "rev-vdW-DF2": -0.11, "r²SCAN+rVV10": -0.13, "optB88-vdW": -0.08, "BEEF-vdW": 0.02}, {"member": "R = 11-aminoundecyl", "rev-vdW-DF2": -1.75, "r²SCAN+rVV10": -1.76, "optB88-vdW": -1.72, "BEEF-vdW": -1.63}, {"member": "R = 11-hydroxyundecyl", "rev-vdW-DF2": -0.68, "r²SCAN+rVV10": -0.69, "optB88-vdW": -0.65, "BEEF-vdW": -0.57}, {"member": "R = undec-10-enyl", "rev-vdW-DF2": -1.24, "r²SCAN+rVV10": -1.25, "optB88-vdW": -1.22, "BEEF-vdW": -1.13}, {"member": "R = undecyl", "rev-vdW-DF2": -1.48, "r²SCAN+rVV10": -1.53, "optB88-vdW": -1.46, "BEEF-vdW": -1.39}, {"member": "R = 12,12,12-trifluorododecyl", "rev-vdW-DF2": -0.77, "r²SCAN+rVV10": -0.78, "optB88-vdW": -0.74, "BEEF-vdW": -0.66}, {"member": "R = biphenyl-4-yl", "rev-vdW-DF2": -1.68, "r²SCAN+rVV10": -1.75, "optB88-vdW": -1.65, "BEEF-vdW": -1.59}, {"member": "R = dodecyl", "rev-vdW-DF2": -1.4, "r²SCAN+rVV10": -1.41, "optB88-vdW": -1.37, "BEEF-vdW": -1.29}, {"member": "R = octadecyl", "rev-vdW-DF2": -1.54, "r²SCAN+rVV10": -1.59, "optB88-vdW": -1.52, "BEEF-vdW": -1.46}], "agreement": {"margin": 0.3, "all methods": {"on_each_member's_sign": {"agree": 11, "disagree": 0, "too_close_to_tell": 5}, "on_each_pair's_order": {"agree": 78, "disagree": 0, "too_close_to_tell": 42}}, "r²SCAN+rVV10 against rev-vdW-DF2": {"on_each_member's_sign": {"agree": 12, "disagree": 0, "too_close_to_tell": 4}, "on_each_pair's_order": {"agree": 78, "disagree": 0, "too_close_to_tell": 42}, "mean_difference": -0.0237, "mean_absolute_difference_as_percent_of_the_mean_size": 2.5, "mean_absolute_difference_in_changes_between_members_as_percent_of_their_mean_size": 3.6}, "optB88-vdW against rev-vdW-DF2": {"on_each_member's_sign": {"agree": 11, "disagree": 0, "too_close_to_tell": 5}, "on_each_pair's_order": {"agree": 79, "disagree": 0, "too_close_to_tell": 41}, "mean_difference": 0.0312, "mean_absolute_difference_as_percent_of_the_mean_size": 3.1, "mean_absolute_difference_in_changes_between_members_as_percent_of_their_mean_size": 1.2}, "BEEF-vdW against rev-vdW-DF2": {"on_each_member's_sign": {"agree": 11, "disagree": 0, "too_close_to_tell": 5}, "on_each_pair's_order": {"agree": 79, "disagree": 0, "too_close_to_tell": 41}, "mean_difference": 0.115, "mean_absolute_difference_as_percent_of_the_mean_size": 11.5, "mean_absolute_difference_in_changes_between_members_as_percent_of_their_mean_size": 2.9}}}]}